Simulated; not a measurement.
{"series": "Single impacts of Ar at 66 eV on graphite(0001), along the normal", "what_changes": "the aim", "about": "These values are gathered from the members' own records, and the series may have further members that aren't given here. A pair of members is compared in the methods that have both. The methods disagree on it if two put it in opposite orders, each by more than any stated margin, and it's otherwise too close to tell if one is within that margin. Signs are counted likewise. A percentage is null where the mean size is within the margin. Agreement between methods doesn't show that they're right.", "quantities": [{"quantity": "the share of its energy that the projectile takes away, in %", "methods_and_checks": ["Each value is from one trajectory of a neutral atom into a slab at rest, by Born–Oppenheimer dynamics in VASP in the functional that is named. In r²SCAN this method passed our check against measured scattering and trapping of noble gases on graphite, which doesn't test damage or sputtering. The periodic cells are small, which can change what leaves and the damage. Such cells were tested against much larger ones with Ar, on a learned potential. Where either cell lost an atom off its top, both lost as many in about 70%. The counts of broken bonds differed by 28% of their mean. Bonds are judged by distance."], "members": [{"member": "a point 0.1 Å from the highest C atom", "note": "In r²SCAN: The Ar passes the top sheet, and is trapped between sheets. Nothing leaves within 703 fs. At the end, and unrelaxed, bonds that are over 1.5 times their length: 5. Atoms of the top sheet that lie over 2 Å beneath it: 1. No relaxed damage is given, since in so small a cell a trapped atom can lift the whole sheet. Its own record lists a doubt.", "r²SCAN": 0.0}, {"member": "a point 0.1 Å from the middle of the widest gap between the top atoms", "note": "In r²SCAN: The Ar passes the top sheet, and is trapped between sheets. Nothing leaves within 702 fs. At the end, and unrelaxed, bonds that are over 1.5 times their length: none. Atoms of the top sheet that lie over 2 Å beneath it: none. No relaxed damage is given, since in so small a cell a trapped atom can lift the whole sheet. Its own record lists a doubt.", "r²SCAN": 0.0}, {"member": "point 1 of an evenly scattered sequence", "note": "In r²SCAN: The Ar passes the top sheet, and is trapped between sheets. Nothing leaves within 701 fs. At the end, and unrelaxed, bonds that are over 1.5 times their length: none. Atoms of the top sheet that lie over 2 Å beneath it: none. No relaxed damage is given, since in so small a cell a trapped atom can lift the whole sheet. Its own record lists a doubt.", "r²SCAN": 0.0, "PBEsol": 0.0}, {"member": "point 2 of an evenly scattered sequence", "note": "In r²SCAN: The Ar passes the top sheet, and is trapped between sheets. Nothing leaves within 700 fs. At the end, and unrelaxed, bonds that are over 1.5 times their length: 3. Atoms of the top sheet that lie over 2 Å beneath it: 1. No relaxed damage is given, since in so small a cell a trapped atom can lift the whole sheet. Its own record lists a doubt.", "r²SCAN": 0.0}]}, {"quantity": "the projectile's greatest depth beneath the host's highest atom, in Å", "methods_and_checks": ["Each value is from one trajectory of a neutral atom into a slab at rest, by Born–Oppenheimer dynamics in VASP in the functional that is named. In r²SCAN this method passed our check against measured scattering and trapping of noble gases on graphite, which doesn't test damage or sputtering."], "members": [{"member": "a point 0.1 Å from the highest C atom", "note": "Its own record lists a doubt.", "r²SCAN": 2.26}, {"member": "a point 0.1 Å from the middle of the widest gap between the top atoms", "note": "Its own record lists a doubt.", "r²SCAN": 2.21}, {"member": "point 1 of an evenly scattered sequence", "note": "Its own record lists a doubt.", "r²SCAN": 2.63, "PBEsol": 2.73}, {"member": "point 2 of an evenly scattered sequence", "note": "Its own record lists a doubt.", "r²SCAN": 2.53}]}, {"quantity": "the greatest kinetic energy of any of the slab's atoms, in eV", "methods_and_checks": ["Each value is from one trajectory of a neutral atom into a slab at rest, by Born–Oppenheimer dynamics in VASP in the functional that is named. In r²SCAN this method passed our check against measured scattering and trapping of noble gases on graphite, which doesn't test damage or sputtering."], "members": [{"member": "a point 0.1 Å from the highest C atom", "note": "Its own record lists a doubt.", "r²SCAN": 27.46}, {"member": "a point 0.1 Å from the middle of the widest gap between the top atoms", "note": "Its own record lists a doubt.", "r²SCAN": 9.89}, {"member": "point 1 of an evenly scattered sequence", "note": "Its own record lists a doubt.", "r²SCAN": 11.51, "PBEsol": 12.11}, {"member": "point 2 of an evenly scattered sequence", "note": "Its own record lists a doubt.", "r²SCAN": 27.5}]}, {"quantity": "the potential energy at the step with the greatest force on the projectile, in eV", "methods_and_checks": ["Single points in VASP on structures from one r²SCAN trajectory for each member, counted from the slab at rest and the projectile far away. All the methods share those structures, and what an impact leaves is partly chance, so their agreement doesn't make a jump between members a trend. No such energy has been checked against a measurement."], "members": [{"member": "a point 0.1 Å from the highest C atom", "note": "Its own record lists a doubt.", "r²SCAN": 28.09, "r²SCAN+rVV10": 27.9, "PBEsol": 26.73, "RPBE": 28.43}, {"member": "a point 0.1 Å from the middle of the widest gap between the top atoms", "note": "Its own record lists a doubt.", "r²SCAN": 27.25, "r²SCAN+rVV10": 27.06, "PBEsol": 25.45, "RPBE": 27.14}, {"member": "point 1 of an evenly scattered sequence", "note": "Its own record lists a doubt.", "r²SCAN": 26.71, "r²SCAN+rVV10": 26.51, "PBEsol": 25.31, "RPBE": 27.02}, {"member": "point 2 of an evenly scattered sequence", "note": "Its own record lists a doubt.", "r²SCAN": 28.06, "r²SCAN+rVV10": 27.87, "PBEsol": 26.7, "RPBE": 28.4}], "agreement": {"margin": 0.2, "all methods": {"on_each_member's_sign": {"agree": 4, "disagree": 0}, "on_each_pair's_order": {"agree": 4, "disagree": 0, "too_close_to_tell": 2}}, "r²SCAN+rVV10 against r²SCAN": {"on_each_member's_sign": {"agree": 4, "disagree": 0}, "on_each_pair's_order": {"agree": 5, "disagree": 0, "too_close_to_tell": 1}, "mean_difference": -0.192, "mean_absolute_difference_as_percent_of_the_mean_size": 0.7, "mean_absolute_difference_in_changes_between_members_as_percent_of_their_mean_size": 0.6}, "PBEsol against r²SCAN": {"on_each_member's_sign": {"agree": 4, "disagree": 0}, "on_each_pair's_order": {"agree": 4, "disagree": 0, "too_close_to_tell": 2}, "mean_difference": -1.48, "mean_absolute_difference_as_percent_of_the_mean_size": 5.4, "mean_absolute_difference_in_changes_between_members_as_percent_of_their_mean_size": 27.5}, "RPBE against r²SCAN": {"on_each_member's_sign": {"agree": 4, "disagree": 0}, "on_each_pair's_order": {"agree": 4, "disagree": 0, "too_close_to_tell": 2}, "mean_difference": 0.22, "mean_absolute_difference_as_percent_of_the_mean_size": 1.0, "mean_absolute_difference_in_changes_between_members_as_percent_of_their_mean_size": 27.9}}}]}